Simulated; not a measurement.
{"formula": "Zn4(P2Se6)3", "space_group": "C2/m", "property": "Bader charges", "method": {"name": "r²SCAN+rVV10, with Bader's analysis of the density", "program": "our DFT code", "known_error": "In our tests on over 100 crystals, our DFT code's and VASP's mean charges of an element differed by 0.01 e in the median, and by about 0.3 e at most, in perchlorates, where our DFT code's match a calculation with all the electrons."}, "notes": ["Sites are numbered by element in the order of the structure's list, and are given only where an element's atoms differ by 0.05 e or more.", "A Bader charge is not an oxidation state: in a salt it's usually smaller, and in an alloy it also counts how the atoms share the space.", "Our own script averages the atoms' charges, and gives any maximum of the density on a bond between two like atoms of a non-metal or metalloid to those atoms."], "caution": "The crystal's structure or ground state is in some doubt; see the notes after the results.", "structure": {"cell": {"a": 19.1, "b": 11.138, "c": 6.776, "beta": 95.94}, "sites": [["Zn", "8j", 0.1258, 0.174, 0.1812], ["P", "4i", 0.0235, 0, 0.8544], ["P", "4i", 0.2794, 0, 0.1279], ["P", "4i", 0.3754, 0, 0.7873], ["Se", "4i", 0.0751, 0, 0.352], ["Se", "4i", 0.2553, 0, 0.7879], ["Se", "4i", 0.3983, 0, 0.1258], ["Se", "8j", 0.0817, 0.1665, 0.8301], ["Se", "8j", 0.0809, 0.3469, 0.3526], ["Se", "8j", 0.2525, 0.1676, 0.266]], "relaxed_in": "r²SCAN+rVV10", "starting_structure": "a guess, made by putting other elements into another crystal's structure, and relaxing or resizing it with learned potentials"}, "values": {"mean_charges_e": {"Zn": 0.79, "P": 0.48, "Se": -0.34}, "charges_of_unlike_sites_e": {"P1": 0.42, "P2": 0.51, "P3": 0.52, "Se1": -0.45, "Se2": -0.14, "Se3": -0.16, "Se4": -0.39, "Se5": -0.38, "Se6": -0.38}, "mean_basin_volumes_Å3": {"Zn": 14.4, "P": 15.0, "Se": 31.6}}, "ground_state": {"method": "r²SCAN+rVV10", "program": "our DFT code", "energy_above_hull_meV_per_atom": 9, "magnetic_order": "none"}, "notes_on_the_results": {"notes": ["The remaining notes are on the crystal's structure and ground state.", "At its size, the gap in r²SCAN+rVV10 is typically 20 to 40% too narrow, by our tests, and can be under half the real one."]}, "run_times": {"this_property": ["Our DFT code, r²SCAN+rVV10 single point with Bader charges (28 atoms, 60 k-points): 42 s on 16 vCPUs (Intel Xeon)."]}}